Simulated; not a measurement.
{"material": "P4₂/mnm SnO₂(100) on Fm-3m CaO(100)", "family": "junctions of semiconductors and insulators", "design": {"substrate": "CaO", "film": "SnO2", "fit": 1}, "method": "One abrupt interface between two stoichiometric slabs in vacuum, at 0 K, with the film strained to the substrate. Indices are on the axes of each space group's standard setting. Each crystal was relaxed beforehand in r²SCAN+rVV10 in VASP. The learned potential PET-MAD ranked its faces and endings, and with D3 chose the arrangement, and but for magnetic metals and some other magnets set the film's thinning and inner displacements and each slab's far face, which DFT holds as they are. r²SCAN+rVV10 in our DFT code (PAW, 480 eV, dipole correction) relaxed up to 6 Å on each side of the interface, and the same atoms of each slab alone, for up to three pairs of endings. The values are those of the pair with the highest work of separation less the cost of its two cuts, which is the potential's less what the bare slabs gain in DFT. Band edges are those of the unstrained bulk crystals in HSE06, plus any spin–orbit shift from r²SCAN in VASP, lined up by the atoms' potentials in each slab's middle, and followed to the interface along any field there.", "check_against_measurements": {"summary": "The valence offsets were compared with published measurements on 103 pairs, whatever face was measured, and the conduction offsets on 40, many of them derived from measured gaps. They were 0.91 and 0.93 eV off (root mean square). Half of the valence offsets were within 0.38 eV, but 19 missed by over 1 eV, and the worst by 3.9 eV. Sorted afterwards, those with a face that is said to be made neutral by a partly filled plane, or with a warning of a field, did no better than predicting no change, and those with a gap of over 6 eV were about 1.2 eV off. The work and the dipole are unchecked. About a fifth of the library was added after this comparison: most of its magnets, ordered alloys and semimetals, every crystal of over 24 atoms, and those with Pr, Nd or a noble gas.", "properties": {"valence offset": {"bar": "missed, with a mean error in a change of 0.92 eV, against a bar of 0.35 and 1.76 for predicting no change", "least_change_taken_as_resolved": "0.95 eV"}, "conduction offset": {"bar": "missed, with a mean error in a change of 0.70 eV, against a bar of 0.35 and 1.42 for predicting no change", "least_change_taken_as_resolved": "0.95 eV"}}}, "known_limit": "Our DFT code often warns that a k-mesh, which is shifted off Γ, lacks the crystal's symmetry. For 107 bulk crystals with that warning, the HSE06 gaps were within 0.1 eV of VASP's. Its effect on the slabs is untested.", "warnings": ["Nothing tests how far the two crystals would react in time, or whether this interface could be grown. Other faces, endings or oxygen contents can give very different values."], "caution": "Some of these results are doubtful; see the notes after them.", "substrate": {"formula": "CaO", "space_group": "Fm-3m", "lattice_lengths_A": [4.793, 4.793, 4.793], "face": "(100)", "cells_in_the_ending": 1, "outer_planes_before_relaxing": "CaO, CaO at 2.4 Å", "on_the_relaxed_bare_face": "each element's outermost atom lies at a depth of 0.0 Å for Ca and 0.0 Å for O", "hse06_gap_eV": 5.31, "r2scan_rvv10_gap_without_spin_orbit_coupling_eV": 4.16, "spin_orbit_coupling_included": false, "bare_ionisation_energy_eV": 5.2, "bare_electron_affinity_eV": -0.12}, "film": {"formula": "SnO2", "space_group": "P4_2/mnm", "lattice_lengths_A": [4.752, 4.752, 3.205], "face": "(100)", "cells_in_the_ending": 1, "outer_planes_before_relaxing": "O, Sn at 0.9 Å, O at 1.8 Å, O at 2.4 Å", "on_the_relaxed_bare_face": "each element's outermost atom lies at a depth of 0.0 Å for O and 1.0 Å for Sn", "note": "The lattice lengths are the unstrained crystal's, and the bare levels the strained film's.", "hse06_gap_eV": 2.85, "r2scan_rvv10_gap_without_spin_orbit_coupling_eV": 1.75, "spin_orbit_coupling_included": true, "bare_ionisation_energy_eV": 9.31, "bare_electron_affinity_eV": 6.46}, "fit": "3 cells of SnO₂(100) on 4 of CaO(100), with [010] along [001], in 45.9 Å² and 136 atoms; the film is strained by +0.9% and −0.3% in the plane and −0.4% along its normal", "values": {"valence_offset_eV": -2.55, "conduction_offset_eV": -5.01, "work_of_separation_J_per_m2": 0.52, "shortest_distance_across_A": 2.6, "interface_dipole_eV": 1.56, "alignment": "staggered (type II), with the lower conduction edge in SnO₂ and the higher valence edge in CaO"}, "standard_errors": {"valence_offset_eV": 0.2, "conduction_offset_eV": 0.2, "interface_dipole_eV": 0.2}, "definitions": {"valence_offset_eV": "The film's valence edge less the substrate's.", "conduction_offset_eV": "The film's conduction edge less the substrate's.", "work_of_separation_J_per_m2": "The energy to part the interface into two relaxed slabs, with the film still strained.", "shortest_distance_across_A": "The shortest distance between an atom of the substrate and one of the film.", "interface_dipole_eV": "How far joining raises the film's levels against the substrate's, from where a common vacuum level puts them.", "standard_errors": "Rough allowances for tied endings, a field in a slab, charge in r²SCAN's bands or a semimetal's gap on the k-mesh. They aren't statistical, and leave out the method's own error."}, "search": ["the learned potential PET-MAD, with D3's dispersion, relaxed 32 placings, and has a work of separation of 0.78 J/m² for this one", "CaO ends, before relaxing and in one cell of its face, in CaO, CaO at 2.4 Å", "SnO₂ ends, before relaxing and in one cell of its face, in O, Sn at 0.9 Å, O at 1.8 Å, O at 2.4 Å"], "other_endings": [], "bonding": "shortest distance across 2.60 Å (O–Ca, the film's atom first); contacts within 1.17 times their covalent radii and 0.7 Å of both atoms' shortest: O–Ca 6.5 per nm² at 2.60–2.73 Å", "structure": {"cell_A": [[3.389, 3.389, 0.0], [-6.778, 6.778, 0.0], [0.0, 0.0, 51.2]], "symbols": "Ca O Ca O Ca O Ca O Ca O Ca O Ca O Ca O Ca O Ca O Ca O Ca O Ca O Ca O Ca O Ca O Ca O Ca O Ca O Ca O Ca O Ca O Ca O Ca O Ca O Ca O Ca O Ca O Ca O Ca O Ca O Ca O O Sn O O Sn O O Sn O O Sn O O Sn O O Sn O O Sn O O Sn O O Sn O O Sn O O Sn O O Sn O O Sn O O Sn O O Sn O O Sn O O Sn O O Sn O O Sn O O Sn O O Sn O O Sn O O Sn O O Sn O", "substrate_atoms": 64, "positions_from_the_learned_potential_A": [[-1.69, 5.08, 6.62], [-0.0, 6.78, 6.65], [0.0, 6.78, 8.98], [-1.7, 5.08, 8.99], [-1.69, 5.08, 11.38], [-3.39, 3.39, 11.38], [-3.39, 3.39, 13.77], [-1.69, 5.08, 13.77], [-1.69, 5.08, 16.17], [-3.39, 3.39, 16.17], [-3.39, 3.39, 18.57], [-1.69, 5.08, 18.57], [-1.71, 5.09, 20.97], [-0.0, 6.77, 20.92], [0.0, 6.74, 23.35], [-1.73, 5.07, 23.22], [-1.69, 8.47, 6.62], [-3.39, 6.78, 6.65], [-3.39, 6.78, 8.98], [-1.7, 8.47, 8.99], [-5.08, 5.08, 11.38], [-3.39, 6.78, 11.38], [-3.39, 6.78, 13.77], [-5.08, 5.08, 13.77], [-5.08, 5.08, 16.17], [-3.39, 6.78, 16.17], [-3.39, 6.78, 18.57], [-5.08, 5.08, 18.57], [-5.08, 5.09, 20.99], [-3.38, 6.79, 20.91], [-3.37, 6.8, 23.45], [-5.05, 5.12, 23.26], [-5.08, 8.47, 6.62], [-3.39, 10.16, 6.65], [-3.39, 10.17, 8.98], [1.69, 1.69, 8.99], [1.69, 1.69, 11.38], [-6.78, 6.78, 11.38], [-3.39, 10.17, 13.77], [1.69, 1.69, 13.77], [-5.08, 8.47, 16.17], [-6.78, 6.78, 16.17], [-3.39, 10.17, 18.57], [1.69, 1.69, 18.57], [-5.08, 8.46, 20.97], [3.38, 3.39, 20.91], [3.35, 3.39, 23.36], [-5.1, 8.44, 23.22], [1.7, 5.08, 6.62], [-0.0, 3.39, 6.65], [0.0, 3.39, 8.98], [1.69, 5.08, 8.99], [1.69, 5.08, 11.38], [0.0, 3.39, 11.38], [0.0, 3.39, 13.77], [1.69, 5.08, 13.77], [-1.69, 1.69, 16.17], [0.0, 3.39, 16.17], [0.0, 3.39, 18.57], [1.69, 5.08, 18.57], [-1.69, 1.7, 20.96], [0.01, 3.4, 20.92], [0.02, 3.41, 23.38], [-1.67, 1.72, 23.24], [-5.4, 6.97, 44.58], [0.67, 1.75, 43.54], [-4.2, 8.17, 42.68], [-0.3, 0.78, 42.05], [-3.24, 9.13, 41.15], [1.75, 2.82, 40.23], [-5.59, 6.78, 39.71], [0.71, 1.78, 38.79], [-4.29, 8.08, 37.85], [-0.34, 0.74, 37.35], [-3.25, 9.13, 36.42], [1.75, 2.83, 35.49], [-5.59, 6.78, 34.98], [0.71, 1.78, 34.05], [-4.29, 8.08, 33.12], [-0.34, 0.74, 32.62], [-3.25, 9.13, 31.68], [1.77, 2.85, 30.71], [-5.6, 6.77, 30.21], [0.71, 1.8, 29.33], [-4.29, 8.09, 28.38], [-0.25, 0.8, 27.83], [-3.29, 9.07, 26.95], [2.1, 3.17, 25.77], [-0.88, 2.46, 44.58], [-1.59, 4.0, 43.54], [0.32, 3.65, 42.68], [-2.56, 3.03, 42.05], [1.28, 4.61, 41.15], [-0.51, 5.08, 40.23], [-1.07, 2.26, 39.71], [-1.55, 4.04, 38.79], [0.22, 3.57, 37.85], [-2.6, 3.0, 37.35], [1.27, 4.61, 36.42], [-0.5, 5.09, 35.49], [-1.07, 2.26, 34.98], [-1.55, 4.04, 34.05], [0.22, 3.57, 33.12], [-2.6, 3.0, 32.62], [1.27, 4.61, 31.68], [-0.49, 5.1, 30.71], [-1.07, 2.26, 30.22], [-1.54, 4.05, 29.33], [0.23, 3.57, 28.31], [-2.53, 3.09, 27.82], [1.3, 4.63, 26.93], [-0.18, 5.42, 25.77], [-3.14, 4.71, 44.58], [-3.85, 6.26, 43.54], [-1.94, 5.91, 42.68], [-4.82, 5.29, 42.05], [-0.98, 6.87, 41.15], [-2.77, 7.34, 40.23], [-3.33, 4.52, 39.71], [-3.81, 6.3, 38.79], [-2.03, 5.82, 37.85], [-4.86, 5.26, 37.35], [-0.99, 6.87, 36.42], [-2.76, 7.35, 35.49], [-3.33, 4.52, 34.98], [-3.81, 6.3, 34.05], [-2.03, 5.82, 33.12], [-4.86, 5.26, 32.62], [-0.99, 6.87, 31.68], [-2.75, 7.36, 30.71], [-3.35, 4.51, 30.21], [-3.82, 6.3, 29.33], [-2.02, 5.82, 28.38], [-4.77, 5.34, 27.75], [-1.04, 6.82, 26.95], [-2.67, 7.45, 25.92]], "relaxed_positions_A": [[-1.69, 5.08, 6.62], [-0.0, 6.78, 6.65], [0.0, 6.78, 8.98], [-1.7, 5.08, 8.99], [-1.69, 5.08, 11.38], [-3.39, 3.39, 11.38], [-3.39, 3.39, 13.77], [-1.69, 5.08, 13.77], [-1.69, 5.08, 16.17], [-3.39, 3.39, 16.17], [-3.39, 3.39, 18.57], [-1.69, 5.08, 18.57], [-1.71, 5.09, 20.95], [-0.0, 6.77, 20.97], [0.0, 6.74, 23.33], [-1.74, 5.06, 23.24], [-1.69, 8.47, 6.62], [-3.39, 6.78, 6.65], [-3.39, 6.78, 8.98], [-1.7, 8.47, 8.99], [-5.08, 5.08, 11.38], [-3.39, 6.78, 11.38], [-3.39, 6.78, 13.77], [-5.08, 5.08, 13.77], [-5.08, 5.08, 16.17], [-3.39, 6.78, 16.17], [-3.39, 6.78, 18.57], [-5.08, 5.08, 18.57], [-5.08, 5.09, 20.98], [-3.38, 6.78, 20.96], [-3.38, 6.79, 23.44], [-5.06, 5.11, 23.32], [-5.08, 8.47, 6.62], [-3.39, 10.16, 6.65], [-3.39, 10.17, 8.98], [1.69, 1.69, 8.99], [1.69, 1.69, 11.38], [-6.78, 6.78, 11.38], [-3.39, 10.17, 13.77], [1.69, 1.69, 13.77], [-5.08, 8.47, 16.17], [-6.78, 6.78, 16.17], [-3.39, 10.17, 18.57], [1.69, 1.69, 18.57], [-5.08, 8.46, 20.96], [3.38, 3.39, 20.96], [3.35, 3.39, 23.34], [-5.11, 8.43, 23.24], [1.7, 5.08, 6.62], [-0.0, 3.39, 6.65], [0.0, 3.39, 8.98], [1.69, 5.08, 8.99], [1.69, 5.08, 11.38], [0.0, 3.39, 11.38], [0.0, 3.39, 13.77], [1.69, 5.08, 13.77], [-1.69, 1.69, 16.17], [0.0, 3.39, 16.17], [0.0, 3.39, 18.57], [1.69, 5.08, 18.57], [-1.69, 1.7, 20.96], [0.01, 3.4, 20.98], [0.01, 3.41, 23.37], [-1.66, 1.72, 23.31], [-5.39, 6.98, 44.46], [0.68, 1.76, 43.42], [-4.19, 8.18, 42.55], [-0.29, 0.79, 41.92], [-3.23, 9.14, 41.03], [1.75, 2.83, 40.11], [-5.58, 6.79, 39.59], [0.72, 1.79, 38.66], [-4.29, 8.09, 37.73], [-0.33, 0.75, 37.23], [-3.24, 9.14, 36.3], [1.76, 2.84, 35.36], [-5.58, 6.79, 34.86], [0.72, 1.79, 33.93], [-4.29, 8.09, 33.0], [-0.33, 0.75, 32.5], [-3.24, 9.14, 31.56], [1.76, 2.84, 30.63], [-5.6, 6.78, 30.11], [0.72, 1.81, 29.2], [-4.26, 8.13, 28.32], [-0.23, 0.83, 27.69], [-3.29, 9.07, 26.83], [2.05, 3.11, 25.68], [-0.87, 2.46, 44.46], [-1.58, 4.01, 43.42], [0.33, 3.66, 42.55], [-2.55, 3.04, 41.92], [1.29, 4.62, 41.03], [-0.5, 5.09, 40.11], [-1.07, 2.27, 39.59], [-1.54, 4.05, 38.66], [0.23, 3.58, 37.73], [-2.59, 3.01, 37.23], [1.28, 4.62, 36.3], [-0.5, 5.1, 35.36], [-1.06, 2.27, 34.86], [-1.54, 4.05, 33.93], [0.23, 3.58, 33.0], [-2.59, 3.01, 32.5], [1.28, 4.62, 31.56], [-0.49, 5.1, 30.63], [-1.06, 2.28, 30.12], [-1.53, 4.06, 29.2], [0.27, 3.61, 28.23], [-2.51, 3.11, 27.69], [1.3, 4.64, 26.79], [-0.24, 5.38, 25.69], [-3.13, 4.72, 44.46], [-3.84, 6.27, 43.42], [-1.93, 5.92, 42.55], [-4.81, 5.3, 41.92], [-0.97, 6.88, 41.03], [-2.76, 7.35, 40.11], [-3.33, 4.53, 39.59], [-3.8, 6.31, 38.66], [-2.03, 5.83, 37.73], [-4.85, 5.27, 37.23], [-0.98, 6.88, 36.3], [-2.76, 7.36, 35.36], [-3.32, 4.53, 34.86], [-3.8, 6.31, 33.93], [-2.03, 5.83, 33.0], [-4.85, 5.27, 32.5], [-0.98, 6.88, 31.56], [-2.76, 7.35, 30.63], [-3.34, 4.52, 30.11], [-3.81, 6.31, 29.2], [-1.99, 5.86, 28.32], [-4.76, 5.36, 27.62], [-1.05, 6.82, 26.83], [-2.74, 7.38, 25.88]], "largest_force_eV_per_A": 0.049}, "notes_on_the_results": {"warnings": ["The slab of SnO₂ carries a field, by which its levels are put 0.14 eV lower at the interface than in its middle. The values are less sure for that.", "In r²SCAN's narrower gaps the two crystals' bands overlap, so charge that passes between them may make the offsets too small."]}, "run_times": ["structure search with the learned potential PET-MAD and D3 (136 atoms): 240 s on 16 vCPUs (AMD EPYC).", "r²SCAN+rVV10 potentials and edges of a bulk crystal in our DFT code, 2 runs (2 to 6 atoms): 4 to 6 s each on 16 vCPUs (AMD EPYC, Intel Xeon).", "HSE06 band edges of a bulk crystal in our DFT code, 2 runs (2 to 6 atoms): 5 to 9 s each on 16 vCPUs (AMD EPYC).", "r²SCAN+rVV10 relaxation of a slab in our DFT code, 3 runs (64 to 136 atoms): 51 to 417 s each on 16 vCPUs (AMD EPYC, Intel Xeon).", "r²SCAN+rVV10 single point of a slab in our DFT code, 3 runs (64 to 136 atoms): 18 to 331 s each on 16 vCPUs (AMD EPYC, Intel Xeon)."]}